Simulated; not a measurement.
{"formula": "Ra2BiNbO6", "space_group": "R-3", "property": "elastic stiffness", "method": {"name": "r²SCAN, from the stresses under small strains with the atoms relaxed, at 0 K", "program": "dft", "known_error": "In our tests of r²SCAN on semiconductors and insulators without moments, the bulk modulus was typically 6% from the measured one (167 crystals), and the shear modulus 4%, mostly too high (57)."}, "notes": ["The values leave out spin–orbit coupling.", "The remaining notes are on the crystal's structure and ground state.", "Nearly all the compounds of Ra from which the hull is built are copies of like elements' compounds, so a missing competing phase is likelier than usual.", "With spin–orbit coupling a gap in r²SCAN is usually too narrow, so it needn't be nearer the real one than the gap without."], "caution": "Some of these results are doubtful; see the notes after them.", "structure": {"cell": {"a": 6.139, "c": 15.001}, "sites": [["Ra", "6c", 0, 0, 0.2501], ["Bi", "3a", 0, 0, 0], ["Nb", "3b", 0, 0, 0.5], ["O", "18f", 0.027, 0.4927, 0.2435]], "relaxed_in": "r²SCAN", "starting_structure": "a guess, made by putting other elements into another crystal's structure, with its cell estimated from like compounds, by learned potentials and a fit to DFT's volumes"}, "values": {"bulk_modulus_GPa": null, "shear_modulus_GPa": null, "young_modulus_GPa": null, "poisson_ratio": null, "elastically_stable": null, "elastic_constants_GPa": null, "density_g_per_cm3": 8.65}, "ground_state": {"method": "r²SCAN", "program": "dft", "energy_above_hull_meV_per_atom": 0, "magnetic_order": "none"}, "notes_on_the_results": {"notes": ["A strain of about 1% moves atoms by up to 0.18 Å, too far for the stresses to be taken as linear in it, so there are no reliable elastic constants. The crystal is very soft along that motion, or unstable. Atoms of the site O move furthest, one of them roughly along a, under the strain ε₃ = +1%, ε₄ = +1.5% (x along a and y in the plane of a and b).", "A linear fit to the stresses all the same gives, in GPa, C₁₁ = 196, C₁₂ = 104, C₁₃ = 102, C₃₃ = 194, C₄₄ = 61.2, C₁₄ = −4.7, C₁₅ = 2.0 (atoms relaxed under strains of about 1%, x along a and y in the plane of a and b). Hill's mean of those gives a bulk modulus of 134 GPa and a shear modulus of 51.4 GPa. These numbers may be far off, and don't count as results.", "The remaining notes are on the crystal's structure and ground state.", "Without spin–orbit coupling, a wide gap in r²SCAN of an oxide of Bi is typically within about 10% of the measured edge of absorption."]}, "run_times": {"this_property": ["r²SCAN relaxation in a fixed cell for the elastic constants, 4 runs (10 atoms, 5×5×5 k-mesh): from 55 s (11 steps) to 2.6 min (13 steps) on 16 vCPUs, summing to 6.7 min."]}}